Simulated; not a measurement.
{"title": "Electromigration barriers: the Si antisite with a vacancy in Hf2Si", "crystal": {"formula": "Hf2Si", "structure": "CuAl2 type", "space group": "I4/mcm (140)", "r²SCAN conventional cell's edges in Å, and its angles": [6.557, 6.557, 5.171, 90.0, 90.0, 90.0]}, "method": "Plane-wave PAW DFT in our DFT code, in a periodic cell of 96 sites, at the perfect crystal's lattice at 0 K, with no spin–orbit coupling or zero-point energy. The learned potential PET-MAD proposed the starting structures, and gives none of the values. Structures and vibrations are r²SCAN's, without spin, with 0.25 eV of Gaussian smearing and k-points about 0.24 Å⁻¹ apart. Energies are single points on an interpolated mesh that is three times as fine, extrapolated from 0.15 eV of smearing to none, each with a search for lower electronic and magnetic states at 0.34 Å⁻¹. PBEsol and RPBE take those structures, scaled to their own volumes of the crystal. The smooth cutoff's middle is 360 eV in r²SCAN and 360 eV in the others. Each energy is corrected to zero pressure, by r²SCAN's stress and bulk modulus. The vibrations of form 2, the saddle of hop 9, the saddle of hop 11, the saddle of hop 14 and the saddle of hop 15 were run separately, in 73 minutes on an H100, and aren't among its listed runs.", "lab_check": "This method missed its lab check. The main method differed from the measured values of 12 energies of vacancies' formation and migration by 12% on average; 5 elements' activation energies of self-diffusion by 3% on average; 5 elements' diffusion coefficients at high temperatures by a factor of 6.9 on average (all too low); 7 tracers' activation energies in compounds by 27% on average (5 too high); and 4 tracers' diffusion coefficients in compounds by a factor of 110 on average (all too low). Those are in Al, Co, Cu, Mo, MoSi2, Ni2Si, Ni3Al, NiAl, TiAl and W, and we found no firm value for Ru, Rh or Ir. Only the compounds' tracers were outside our limits. Compounds were taken as exactly stoichiometric, though a slight excess of one element can move their energies by more than these misses.", "our_tests": "In r²SCAN, in five or six crystals of high symmetry, cells of over twice the size moved 24 single defects' formation energies by 2% on average (0.13 eV at most), and 10 vacancies' barriers by 2% (0.08 eV). One of those cells' 9 searches for an interstitial missed its lowest form, by 0.2 eV. Denser k-points moved such energies by under 1% on average, and prefactors by up to threefold. A second search, on another potential, repeated 20 of 20 defects' barriers, and VASP's single points differed on 13 by under 1% on average (0.04 eV at most). A search can still miss a lower form or route. ", "about": "As this defect travels it carries 2 Hf atoms the other way and 1 Si atom with it. A migration barrier is the highest saddle of the lowest route found on which the defect advances without end, over the lowest form that has the same atoms, which needn't lie on that route. How much it carries depends on its number too, so the activation energy adds its formation energy, with atoms taken from or given to the bulk. That is an effective energy at 300 °C, with the chemical potentials that the bulk's single defects set at the exact composition. Rates are from classical harmonic transition-state theory, with the forms in equilibrium with each other, and are poor for barriers under about 0.15 eV. All methods use r²SCAN's vibrations of all the free atoms, in which any mode under 1.0 THz counts as that, but for a saddle's unstable one. Diffusion is that of a walk on the listed hops. A hop with no prefactor of its own takes that of r²SCAN's limiting one, and a form with no vibrations of its own takes the entropy of r²SCAN's lowest. The walk's count of parallel paths can be threefold off. The temperatures stand for a working chip, an accelerated test and the hottest step in making its wiring, at zero pressure. The current's force isn't calculated here. Lengths are in Å, volumes in Å³, charges in e and moments in μB. Bader charges are rough, and are left out where the program found their basins unstable.", "search": {"about": "The potential tried hops of near atoms of either element into an empty site, and of two in a chain where one alone fell back. The defect had to stay within about 5 Å across, with at most three further misplaced atoms or empty sites. It sought no saddle over 7 eV. r²SCAN screened the likely hops by single points, and refined the lowest routes by climbing-image elastic bands.", "on the potential": {"forms": 146, "elastic bands": 314}, "in r²SCAN": {"single points": 32, "relaxations": 12, "elastic bands": 18}}, "effective formation energy of its lowest form, eV": {"r²SCAN": 5.96, "PBEsol": 5.9, "RPBE": 5.35, "spread": "0.61 eV, or 11% of their mean size"}, "binding energy of form 1 against its parts far apart (Hf vacancy and Si on Hf's site), in eV, positive if bound": {"r²SCAN": 0.79, "PBEsol": 0.7, "RPBE": 0.72}, "supercell": [[0.0, 13.1143, 0.0], [-13.1143, 0.0, 0.0], [-6.5571, 6.5571, 10.3427]], "perfect crystal, in r²SCAN": {"Si": {}, "Hf": {}}, "forms, with energies over each method's lowest": [{"form": 1, "energy, eV": {"r²SCAN": 0.0, "PBEsol": 0.0, "RPBE": 0.0}, "in r²SCAN": {"parts": [{"part": "Hf vacancy", "neighbours": {"Si": "1 at 1.45, 4 at 2.79", "Hf": "2 at 3.07, 4 at 3.28"}, "neighbours in the perfect cell": {"Si": "4 at 2.79", "Hf": "1 at 2.91, 2 at 3.11, 4 at 3.30"}}, {"part": "Si on Hf's site", "neighbours": {"Hf": "4 at 2.94, 2 at 3.15", "Si": "8 at 3.53"}}], "the parts' distances from each other, from an antisite's lattice site": [2.91], "other atoms far off any site, with that distance": [["Si", 1.45]], "structure": {"elements, in order": "Si33Hf62", "positions": [[-6.5451, 13.1058, 1.2823], [-6.5611, 13.1141, 3.8643], [-13.1088, 13.109, 1.3002], [-13.114, 13.1103, 3.8851], [-9.8358, 3.2747, 3.8643], [-9.8318, 16.3926, 6.4577], [-6.5692, 6.5655, 1.2821], [-6.5533, 6.5571, 3.8643], [-3.2785, 3.2824, 3.8643], [-16.3968, 16.393, 6.4577], [-13.1198, 6.5624, 1.3002], [-13.1146, 6.561, 3.885], [-13.1182, 6.5569, 6.4784], [-13.1023, 6.5487, 9.0605], [-9.8397, 9.8359, 3.8851], [-9.8357, 9.8395, 6.4785], [-6.5569, 6.5531, 6.4576], [-6.5517, 6.5518, 9.0425], [-3.2747, 9.8354, 3.8851], [-16.393, 9.8317, 6.4784], [-16.4012, 9.8476, 9.0605], [-9.8441, 3.2907, 1.2823], [-13.1104, 13.1143, 6.4784], [-13.1262, 13.1226, 9.0605], [-9.8273, 9.8236, 9.0605], [-3.2702, 3.2665, 1.2822], [-6.5574, 13.1182, 6.4577], [-6.5626, 13.1195, 9.0425], [-16.3981, 16.3982, 9.0426], [-9.841, 9.8412, 1.3001], [-9.8305, 16.3874, 9.0426], [-3.2733, 9.8302, 1.3002], [-6.5561, 3.2789, -0.0009], [-7.5836, 2.2521, 2.5555], [-4.3206, 14.1562, 2.5539], [-2.2178, 1.0188, 0.0001], [-12.0804, 2.2485, 0.0], [-14.1428, 2.2517, 2.5882], [-10.8649, 14.1467, 2.5838], [-8.7877, 1.048, 0.0], [-8.7938, 5.5151, 2.5539], [-10.8615, 5.5313, 5.1714], [-7.5864, 4.3078, 5.1323], [-5.5305, 4.3052, 2.5551], [-5.5271, 8.8018, 0.0], [-7.5841, 8.8072, 2.5882], [-4.311, 7.5863, 2.5839], [-2.2569, 7.5788, 0.0], [-2.2494, 5.5246, 2.5839], [-4.3098, 5.5258, 5.1504], [-14.1425, 4.3066, 5.1713], [-12.0858, 4.3054, 2.5883], [-12.0871, 8.8084, -0.0001], [-14.141, 8.809, 2.5894], [-10.8561, 7.5775, 2.5848], [-8.8169, 7.6178, 0.0001], [-12.085, 8.8063, 5.2102], [-14.1407, 8.8092, 7.7871], [-10.8778, 7.5991, 7.7889], [-8.81, 7.5828, 5.1714], [-8.8033, 12.0851, 2.584], [-10.8669, 12.083, 5.1922], [-7.5854, 10.8638, 5.1714], [-5.5304, 10.8642, 2.5883], [-5.5291, 8.8074, 5.1713], [-7.5857, 8.8087, 7.7545], [-17.4221, 7.5894, 7.7587], [-15.3617, 7.5882, 5.1921], [-2.2582, 12.0939, 2.5848], [-4.3043, 12.0884, 5.1714], [-14.1436, 10.865, 5.2103], [-12.0876, 10.8624, 2.5894], [-15.3507, 12.0721, 7.7889], [-10.8965, 5.5383, 0.0], [-12.0877, 10.8622, 7.7876], [-12.0861, 15.3646, 5.1714], [-14.1411, 15.3642, 7.7546], [-10.8681, 14.1434, 7.7588], [-8.8045, 14.1454, 5.1505], [-8.8065, 12.0818, 7.7589], [-4.3261, 5.5095, -0.0001], [-1.0339, 4.3086, 0.0], [-5.5286, 10.8624, 7.7546], [-5.5278, 15.3635, 5.1323], [-7.5839, 15.3661, 7.7534], [-17.4131, 14.1344, 7.7581], [-15.3671, 14.14, 5.1714], [-15.3604, 5.5278, 7.7589], [-10.8572, 12.0927, -0.0001], [-7.5872, 10.8695, 0.0], [-12.0875, 17.4214, 7.7546], [-8.8154, 5.5368, 7.758], [-4.2974, 12.0535, 0.0001], [-1.0272, 10.8629, 0.0], [-5.5304, 17.4195, 7.7534]]}}}, {"form": 2, "energy, eV": {"r²SCAN": 0.25, "PBEsol": 0.23, "RPBE": 0.25}, "in r²SCAN": {"parts": ["Hf vacancy", "Si on Hf's site"], "the parts' distances from each other, from an antisite's lattice site": [3.3], "its vibrations' entropy over form 1's, with thermal expansion, in k": 0.8, "its share of these defects at 300 °C": 0.1}}, {"form": 3, "energy, eV": {"r²SCAN": 0.3, "PBEsol": 0.29, "RPBE": 0.31}, "in r²SCAN": {"parts": ["Hf vacancy", "Si on Hf's site"], "the parts' distances from each other, from an antisite's lattice site": [3.5]}}, {"form": 4, "energy, eV": {"r²SCAN": 0.37, "PBEsol": 0.32, "RPBE": 0.35}, "in r²SCAN": {"parts": ["Hf vacancy", "Si on Hf's site"], "the parts' distances from each other, from an antisite's lattice site": [3.5]}}, {"form": 5, "energy, eV": {"r²SCAN": 0.39, "PBEsol": 0.45, "RPBE": 0.4}, "in r²SCAN": {"parts": ["Hf vacancy", "Si on Hf's site"], "the parts' distances from each other, from an antisite's lattice site": [2.91]}}, {"form": 6, "energy, eV": {"r²SCAN": 0.57, "PBEsol": 0.51, "RPBE": 0.55}, "in r²SCAN": {"parts": ["Hf vacancy", "Si on Hf's site"], "the parts' distances from each other, from an antisite's lattice site": [3.11]}}, {"form": 7, "energy, eV": {"r²SCAN": 0.74, "PBEsol": 0.6, "RPBE": 0.65}, "in r²SCAN": {"parts": ["Hf vacancy", "Si on Hf's site"], "the parts' distances from each other, from an antisite's lattice site": [5.93]}}, {"form": 8, "energy, eV": {"r²SCAN": 0.76, "PBEsol": 0.65, "RPBE": 0.69}, "in r²SCAN": {"parts": ["Hf vacancy", "Si on Hf's site"], "the parts' distances from each other, from an antisite's lattice site": [5.17]}}, {"form": 9, "energy, eV": {"r²SCAN": 0.77, "PBEsol": 0.69, "RPBE": 0.72}, "in r²SCAN": {"parts": ["Hf vacancy", "Si on Hf's site"], "the parts' distances from each other, from an antisite's lattice site": [5.31]}}], "hops, with energies likewise": [{"hop": 1, "from form": 5, "to form": 1, "moves": ["Si goes 1.37 Å along about ⟨2-10⟩, from Hf's site to off the sites"], "saddle, eV": {"r²SCAN": 0.4, "PBEsol": 0.42, "RPBE": 0.39}}, {"hop": 2, "from form": 5, "to form": 5, "moves": ["Si goes 1.01 Å along about ⟨110⟩"], "saddle, eV": {"r²SCAN": 0.44, "PBEsol": 0.43, "RPBE": 0.43}}, {"hop": 3, "from form": 2, "to form": 2, "moves": ["Si goes 3.37 Å along about ⟨10-2⟩, from Hf's site to Hf's site"], "saddle, eV": {"r²SCAN": 0.63, "PBEsol": 0.68, "RPBE": 0.57}}, {"hop": 4, "from form": 6, "to form": 6, "moves": ["Si goes 3.62 Å, from Hf's site to Hf's site"], "saddle, eV": {"r²SCAN": 1.03, "PBEsol": 0.94, "RPBE": 0.92}}, {"hop": 5, "from form": 8, "to form": 7, "moves": ["Hf goes 2.62 Å along about ⟨1-10⟩, from Hf's site to Hf's site"], "saddle, eV": {"r²SCAN": 1.5, "PBEsol": 1.31, "RPBE": 1.4}}, {"hop": 6, "from form": 4, "to form": 3, "moves": ["Si goes 3.92 Å along about ⟨2-10⟩, from Hf's site to Hf's site"], "saddle, eV": {"r²SCAN": 1.65, "PBEsol": 1.59, "RPBE": 1.5}}, {"hop": 7, "from form": 2, "to form": 3, "moves": ["Hf goes 2.99 Å, from Hf's site to Hf's site"], "saddle, eV": {"r²SCAN": 1.96, "PBEsol": 1.83, "RPBE": 1.79}, "r²SCAN Vineyard prefactor from form 1, THz": 14.0}, {"hop": 8, "from form": 9, "to form": 1, "moves": ["Hf goes 3.03 Å, from Hf's site to Hf's site", "Si goes 1.3 Å along about ⟨1-20⟩, from Hf's site to off the sites"], "saddle, eV": {"r²SCAN": 2.49, "PBEsol": 2.33, "RPBE": 2.22}, "note": "To within 0.15 Å, its saddle is also that of this hop in another orientation, and they share its rate in the diffusion."}, {"hop": 9, "from form": 3, "to form": 5, "moves": ["Hf goes 3.57 Å along about ⟨120⟩, from Hf's site to Hf's site"], "saddle, eV": {"r²SCAN": 2.62, "PBEsol": 2.6, "RPBE": 2.44}, "r²SCAN Vineyard prefactor from form 1, THz": 3.8}, {"hop": 10, "from form": 7, "to form": 9, "moves": ["Hf goes 3.01 Å, from Hf's site to Hf's site"], "saddle, eV": {"r²SCAN": 2.63, "PBEsol": 2.44, "RPBE": 2.37}}, {"hop": 11, "from form": 2, "to form": 5, "moves": ["Hf goes 3.34 Å along about ⟨01-2⟩, from Hf's site to Hf's site"], "saddle, eV": {"r²SCAN": 2.69, "PBEsol": 2.51, "RPBE": 2.47}, "r²SCAN Vineyard prefactor from form 1, THz": 12.0}, {"hop": 12, "from form": 4, "to form": 6, "moves": ["Hf goes 3.34 Å, from Hf's site to Hf's site"], "saddle, eV": {"r²SCAN": 2.72, "PBEsol": 2.55, "RPBE": 2.47}, "r²SCAN Vineyard prefactor from form 1, THz": 8.9, "note": "To within 0.15 Å, its saddle is also that of hop 13, and they share its rate in the diffusion."}, {"hop": 13, "from form": 6, "to form": 4, "moves": ["Hf goes 3.33 Å, from Hf's site to Hf's site"], "saddle, eV": {"r²SCAN": 2.72, "PBEsol": 2.55, "RPBE": 2.47}, "r²SCAN Vineyard prefactor from form 1, THz": 8.9, "note": "To within 0.15 Å, its saddle is also that of hop 12, and they share its rate in the diffusion."}, {"hop": 14, "from form": 8, "to form": 6, "moves": ["Hf goes 3.05 Å, from Hf's site to Hf's site"], "saddle, eV": {"r²SCAN": 2.78, "PBEsol": 2.57, "RPBE": 2.51}, "r²SCAN Vineyard prefactor from form 1, THz": 16.0}, {"hop": 15, "from form": 2, "to form": 6, "moves": ["Hf goes 3.44 Å, from Hf's site to Hf's site"], "saddle, eV": {"r²SCAN": 2.77, "PBEsol": 2.62, "RPBE": 2.53}, "r²SCAN Vineyard prefactor from form 1, THz": 4.9}], "directions": {"in the basal plane": {"the hops in one period of r²SCAN's route, each in some orientation and sense": [13, 6, 9, 1, 1, 9, 6, 13, 4], "limiting hop": {"r²SCAN": 13, "PBEsol": 12, "RPBE": 12}, "migration barrier, eV": {"r²SCAN": 2.72, "PBEsol": 2.55, "RPBE": 2.47, "spread": "0.25 eV, or 10% of their mean size"}, "activation energy, with its formation, eV": {"r²SCAN": 8.68, "PBEsol": 8.44, "RPBE": 7.83, "spread": "0.85 eV, or 10% of their mean size"}, "r²SCAN migration volume": 3.8, "rates": {"r²SCAN unstable mode, i THz": 0.8, "r²SCAN Vineyard prefactor from form 1, in the fixed cell, THz": 8.9, "prefactor with thermal expansion, as used, THz": 22.0, "prefactor in a method with another limiting hop or lowest form, from r²SCAN's vibrations of those, with thermal expansion, as used, THz": {"PBEsol": 22.0, "RPBE": 22.0}, "log10 of the passages over one such saddle each way, per second, over the number of defects in the lowest form": {"100 °C": {"r²SCAN": -23.4, "PBEsol": -21.0, "RPBE": -20.0, "spread": 3.4}, "300 °C": {"r²SCAN": -10.6, "PBEsol": -9.0, "RPBE": -8.4, "spread": 2.2}, "400 °C": {"r²SCAN": -7.0, "PBEsol": -5.7, "RPBE": -5.2, "spread": 1.8}}}, "log10 of the defect's own diffusion coefficient at 300 °C, in cm²/s": {"r²SCAN": -25.1, "PBEsol": -23.6, "RPBE": -22.9}, "limiting saddle, in r²SCAN": {"moving atoms": [{"element": "Hf", "off the straight line": 0.62, "neighbours": {"Si": "1 at 2.52, 1 at 2.72, 1 at 2.95, 1 at 3.06", "Hf": "1 at 2.73, 1 at 3.16"}}], "structure": {"elements, in order": "Si33Hf62", "positions": [[-6.867, 12.9777, 1.3646], [-6.5804, 13.0964, 3.8522], [-13.0855, 13.0832, 1.3139], [-13.1173, 13.108, 3.8829], [-9.8358, 3.2732, 3.8887], [-9.8239, 16.3929, 6.4817], [-6.5556, 6.5431, 1.293], [-6.5439, 6.5197, 3.8679], [-3.2657, 3.2349, 3.8604], [-16.3869, 16.376, 6.4501], [-13.1148, 6.5483, 1.3059], [-13.1179, 6.5521, 3.903], [-13.1077, 6.5653, 6.5168], [-13.1286, 6.5239, 9.1621], [-9.8584, 9.7885, 3.9135], [-9.8423, 9.8186, 6.4845], [-6.5427, 6.5237, 6.4523], [-6.5068, 6.51, 9.0163], [-3.2737, 9.8304, 3.8642], [-16.3876, 9.8253, 6.4633], [-16.4063, 9.8333, 9.0451], [-9.8553, 3.2744, 1.293], [-13.113, 13.1094, 6.4733], [-13.1178, 13.1132, 9.05], [-9.7732, 9.8852, 9.0469], [-3.2466, 3.228, 1.2604], [-6.5601, 13.1042, 6.4433], [-6.5541, 13.1069, 9.0415], [-16.4113, 16.3572, 9.0357], [-9.8636, 9.7892, 1.3088], [-9.8208, 16.4008, 9.0588], [-3.285, 9.8758, 1.2928], [-5.5824, 2.7501, -0.2134], [-7.6185, 2.2318, 2.5549], [-2.0125, 1.1048, -0.0761], [-12.0762, 2.2241, -0.0057], [-14.1409, 2.2255, 2.5814], [-10.8748, 14.1416, 2.6031], [-8.8705, 1.0164, -0.0139], [-8.8029, 5.5059, 2.5851], [-10.8706, 5.5285, 5.2327], [-7.5691, 4.2719, 5.1658], [-5.5088, 4.2718, 2.5086], [-5.5215, 8.7645, 0.0101], [-7.589, 8.7854, 2.5945], [-4.2964, 7.5786, 2.5809], [-2.2358, 7.6029, 0.0051], [-2.2481, 5.4874, 2.5867], [-4.2916, 5.496, 5.1475], [-14.1314, 4.3075, 5.197], [-12.0893, 4.3064, 2.611], [-12.0999, 8.7876, -0.0015], [-14.1477, 8.8032, 2.5898], [-10.8723, 7.557, 2.6102], [-8.8133, 7.565, 0.0074], [-12.0967, 8.7911, 5.2287], [-14.1405, 8.8054, 7.8004], [-10.9279, 7.6539, 7.9315], [-8.8072, 7.5603, 5.1904], [-8.9006, 12.0215, 2.6537], [-10.8718, 12.0705, 5.1854], [-7.5886, 10.8427, 5.1698], [-5.5462, 10.8462, 2.5825], [-5.5165, 8.7874, 5.1554], [-7.5654, 8.789, 7.7416], [-17.4079, 7.5704, 7.7424], [-15.3572, 7.5769, 5.1884], [-2.2677, 12.1276, 2.6043], [-4.3178, 12.0571, 5.1559], [-14.1549, 10.8646, 5.1643], [-12.0898, 10.8471, 2.6043], [-15.3644, 12.0748, 7.759], [-10.8714, 5.5194, 0.0047], [-7.6488, 4.353, -0.0037], [-12.0696, 10.8809, 7.772], [-12.0779, 15.3666, 5.191], [-14.1328, 15.3685, 7.7561], [-10.8567, 14.1479, 7.7647], [-8.8144, 14.1355, 5.1692], [-8.7983, 12.0998, 7.7445], [-4.2869, 5.5372, -0.0077], [-1.0152, 4.306, -0.0023], [-5.5253, 10.8666, 7.7351], [-5.502, 15.3163, 5.0916], [-7.5768, 15.3501, 7.7409], [-17.4264, 14.1233, 7.7097], [-15.3482, 14.1248, 5.2067], [-15.36, 5.5067, 7.7731], [-10.8656, 12.038, 0.0038], [-7.6496, 10.7956, -0.0001], [-12.0624, 17.4516, 7.8308], [-8.813, 5.5504, 7.76], [-4.4781, 13.6813, 0.9716], [-1.0289, 10.8671, 0.0108], [-5.5136, 17.3865, 7.7271]]}}}, "along c": {"the hops in one period of r²SCAN's route, each in some orientation and sense": [7, 7, 3, 7, 7, 3], "limiting hop": {"r²SCAN": 7, "PBEsol": 7, "RPBE": 7}, "migration barrier, eV": {"r²SCAN": 1.96, "PBEsol": 1.83, "RPBE": 1.79, "spread": "0.18 eV, or 9% of their mean size"}, "form 1 isn't on this route, whose barrier from its own lowest form is, in eV": {"r²SCAN": 1.71, "PBEsol": 1.6, "RPBE": 1.54}, "activation energy, with its formation, eV": {"r²SCAN": 7.92, "PBEsol": 7.73, "RPBE": 7.14, "spread": "0.78 eV, or 10% of their mean size"}, "r²SCAN migration volume": -0.1, "rates": {"r²SCAN unstable mode, i THz": 2.4, "r²SCAN Vineyard prefactor from form 1, in the fixed cell, THz": 14.0, "prefactor with thermal expansion, as used, THz": 14.0, "log10 of the passages over one such saddle each way, per second, over the number of defects in the lowest form": {"100 °C": {"r²SCAN": -13.4, "PBEsol": -11.6, "RPBE": -11.0, "spread": 2.4}, "300 °C": {"r²SCAN": -4.1, "PBEsol": -3.0, "RPBE": -2.6, "spread": 1.5}, "400 °C": {"r²SCAN": -1.6, "PBEsol": -0.6, "RPBE": -0.2, "spread": 1.4}}}, "log10 of the defect's own diffusion coefficient at 300 °C, in cm²/s": {"r²SCAN": -19.0, "PBEsol": -17.9, "RPBE": -17.5}, "limiting saddle, in r²SCAN": {"moving atoms": [{"element": "Hf", "off the straight line": 0.17, "neighbours": {"Si": "1 at 2.54, 1 at 2.62, 1 at 3.12, 1 at 3.30, 1 at 3.39", "Hf": "1 at 3.06, 1 at 3.17, 1 at 3.24"}}], "structure": {"elements, in order": "Si33Hf62", "positions": [[-6.4224, 12.7865, 1.3458], [-6.558, 13.1111, 3.8224], [-13.0991, 13.1131, 1.2778], [-13.1254, 13.1154, 3.8781], [-9.8315, 3.2958, 3.8544], [-9.8419, 16.3955, 6.4531], [-6.5516, 6.5422, 1.2986], [-6.5577, 6.5144, 3.8594], [-3.3178, 3.2829, 3.8438], [-16.4129, 16.3919, 6.4527], [-13.1243, 6.5754, 1.2963], [-13.1247, 6.572, 3.9081], [-13.1228, 6.5658, 6.5053], [-13.1643, 6.5219, 9.1339], [-9.8527, 9.8176, 3.896], [-9.8437, 9.8395, 6.475], [-6.5631, 6.5428, 6.4664], [-6.5361, 6.5534, 9.066], [-3.2454, 9.8156, 3.9078], [-16.3707, 9.8283, 6.4902], [-16.3848, 9.8101, 9.1021], [-9.9713, 3.3963, 1.2966], [-13.1205, 13.119, 6.4571], [-13.1134, 13.1348, 9.0341], [-9.7868, 9.8915, 9.0241], [-3.2673, 3.3275, 1.3009], [-6.5574, 13.113, 6.4403], [-6.5638, 13.1271, 9.0294], [-16.4071, 16.4055, 9.0581], [-9.8492, 9.8358, 1.283], [-9.8212, 16.3716, 9.0326], [-3.2533, 9.8086, 1.2997], [-5.4598, 2.7013, -0.1973], [-4.3559, 14.1617, 2.4929], [-2.232, 1.0363, -0.0013], [-12.1118, 2.2713, -0.0004], [-14.1693, 2.2541, 2.5745], [-10.8935, 14.1476, 2.6119], [-8.0194, 1.6513, 1.2541], [-8.8165, 5.5255, 2.5679], [-10.8783, 5.5411, 5.1948], [-7.59, 4.3099, 5.1926], [-5.6366, 4.1739, 2.5166], [-5.506, 8.787, 0.0008], [-7.5997, 8.7661, 2.5948], [-4.3133, 7.5793, 2.5905], [-2.2446, 7.5793, -0.0079], [-2.2532, 5.5413, 2.5928], [-4.3288, 5.5066, 5.1532], [-14.1646, 4.3178, 5.1824], [-12.1231, 4.3409, 2.6148], [-12.0861, 8.8135, -0.0022], [-14.126, 8.815, 2.6006], [-10.8804, 7.5867, 2.5995], [-8.812, 7.5952, -0.0019], [-12.0968, 8.8052, 5.2193], [-14.1471, 8.7619, 7.9191], [-10.91, 7.6149, 7.8452], [-8.8163, 7.5812, 5.1881], [-8.8176, 12.0211, 2.6323], [-10.8599, 12.0956, 5.1685], [-7.579, 10.848, 5.17], [-5.4845, 10.7492, 2.6483], [-5.5183, 8.7832, 5.1873], [-7.5917, 8.7989, 7.7553], [-17.4407, 7.5851, 7.7271], [-15.3662, 7.5732, 5.224], [-2.2585, 12.0866, 2.5806], [-4.305, 12.084, 5.1547], [-14.1368, 10.8598, 5.1893], [-12.0723, 10.8817, 2.5783], [-15.3739, 12.0864, 7.7576], [-10.8903, 5.5598, -0.0232], [-7.5962, 4.3856, -0.0494], [-12.0862, 10.8775, 7.7588], [-12.0928, 15.3812, 5.1611], [-14.159, 15.36, 7.7411], [-10.8611, 14.1504, 7.7358], [-8.7849, 14.1679, 5.068], [-8.8014, 12.1146, 7.7304], [-4.3151, 5.5383, -0.0033], [-1.0491, 4.3331, -0.0005], [-5.5231, 10.8649, 7.7579], [-5.5228, 15.3498, 5.151], [-7.5789, 15.3687, 7.7101], [-17.4336, 14.1497, 7.7355], [-15.3791, 14.1502, 5.1529], [-15.3732, 5.5107, 7.7354], [-10.752, 12.1869, 0.0139], [-7.589, 10.8068, -0.0036], [-12.095, 17.419, 7.7778], [-8.8177, 5.537, 7.7593], [-4.261, 12.0196, -0.0209], [-1.0234, 10.8706, 0.0025], [-5.5198, 17.4334, 7.7638]]}}}}, "for reference, copper's vacancy, calculated alike": {"migration barrier, eV": {"r²SCAN": 0.81, "PBEsol": 0.82, "RPBE": 0.69}, "activation energy, with its formation, eV": {"r²SCAN": 1.96, "PBEsol": 2.07, "RPBE": 1.68}}, "doubts": ["Some of these results are doubtful; see the notes after them."], "notes_on_the_results": {"doubts": ["The potential's search left paths untried or unsettled that might be lower."]}, "run_times": ["r²SCAN relaxation of the crystal, and its stresses in each functional, in our DFT code (6 atoms): 113 s on 16 vCPUs (AMD EPYC).", "r²SCAN relaxation in our DFT code (96 atoms): 17 s on 16 vCPUs (AMD EPYC).", "r²SCAN single point, with a search for lower electronic states, in our DFT code (96 atoms): 505 s on 16 vCPUs (AMD EPYC).", "PBEsol single point, with a search for lower electronic states, in our DFT code (96 atoms): 305 s on 16 vCPUs (AMD EPYC).", "RPBE single point, with a search for lower electronic states, in our DFT code (96 atoms): 303 s on 16 vCPUs (AMD EPYC).", "r²SCAN vibrations in our DFT code, 5 runs (95 to 96 atoms): 15 to 821 s each on one H200.", "search for forms and paths on a learned potential (95 atoms): 3,381 s on 16 vCPUs (AMD EPYC).", "r²SCAN single points on proposed structures in our DFT code, 5 runs (95 atoms): 12 to 19 s each on one H200.", "r²SCAN single points on proposed structures in our DFT code (95 atoms): 15 s on one H100.", "r²SCAN relaxation in our DFT code, 12 runs (95 atoms): 9 to 15 s each on one H200.", "r²SCAN climbing-image elastic band in our DFT code, 18 runs (95 atoms): 23 to 46 s each on one H200.", "r²SCAN single point, with a search for lower electronic states, in our DFT code, 23 runs (95 atoms): 26 to 70 s each on one H200.", "PBEsol single point, with a search for lower electronic states, in our DFT code, 24 runs (95 atoms): 15 to 25 s each on one H200.", "RPBE single point, with a search for lower electronic states, in our DFT code, 24 runs (95 atoms): 16 to 25 s each on one H200.", "r²SCAN single point, with a search for lower electronic states, in our DFT code (95 atoms): 28 s on one H100.", "r²SCAN vibrations in our DFT code (95 atoms): 880 s on one H100."]}